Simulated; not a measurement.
{"material": "P-4m2 AlInAs₂(112) [zincblende (110)] on R32 Ga₇Te₁₀(01-12)", "family": "junctions of semiconductors and insulators", "design": {"substrate": "Ga7Te10", "film": "AlInAs2", "fit": 1}, "method": "One abrupt interface between two stoichiometric slabs in vacuum, at 0 K, with the film strained to the substrate. Indices are on the axes of each space group's standard setting. Each crystal was relaxed beforehand in r²SCAN+rVV10 in VASP. The learned potential PET-MAD ranked its faces and endings, and with D3 chose the arrangement, and but for magnetic metals and some other magnets set the film's thinning and inner displacements and each slab's far face, which DFT holds as they are. r²SCAN+rVV10 in our DFT code (PAW, 480 eV, dipole correction) relaxed up to 6 Å on each side of the interface, and the same atoms of each slab alone, for up to three pairs of endings. The values are those of the pair with the highest work of separation less the cost of its two cuts, which is the potential's less what the bare slabs gain in DFT. Band edges are those of the unstrained bulk crystals in HSE06, plus any spin–orbit shift from r²SCAN in VASP, lined up by the atoms' potentials in each slab's middle, and followed to the interface along any field there.", "check_against_measurements": {"summary": "The valence offsets were compared with published measurements on 103 pairs, whatever face was measured, and the conduction offsets on 40, many of them derived from measured gaps. They were 0.91 and 0.93 eV off (root mean square). Half of the valence offsets were within 0.38 eV, but 19 missed by over 1 eV, and the worst by 3.9 eV. Sorted afterwards, those with a face that is said to be made neutral by a partly filled plane, or with a warning of a field, did no better than predicting no change, and those with a gap of over 6 eV were about 1.2 eV off. The work and the dipole are unchecked. About a fifth of the library was added after this comparison: most of its magnets, ordered alloys and semimetals, every crystal of over 24 atoms, and those with Pr, Nd or a noble gas.", "properties": {"valence offset": {"bar": "missed, with a mean error in a change of 0.92 eV, against a bar of 0.35 and 1.76 for predicting no change", "least_change_taken_as_resolved": "0.95 eV"}, "conduction offset": {"bar": "missed, with a mean error in a change of 0.70 eV, against a bar of 0.35 and 1.42 for predicting no change", "least_change_taken_as_resolved": "0.95 eV"}}}, "warnings": ["Only those faces of Ga₇Te₁₀ that have small cells were tried, so it may have one of lower energy.", "AlInAs₂ is a small ordered cell, which stands for a crystal whose mixed atoms are usually disordered. Its gap and band edges may differ from a random one's by a few tenths of an eV.", "Nothing tests how far the two crystals would react in time, or whether this interface could be grown. Other faces, endings or oxygen contents can give very different values."], "caution": "Some of these results are doubtful; see the notes after them.", "substrate": {"formula": "Ga7Te10", "space_group": "R32", "lattice_lengths_A": [14.383, 14.383, 17.891], "face": "(01-12)", "cells_in_the_ending": 1, "outer_planes_before_relaxing": "Te, Ga₂Te at 0.7 Å, GaTe at 1.1 Å, Te₂ at 1.6 Å (the cut goes through a plane of Te₂, and leaves it partly filled, with Te)", "on_the_relaxed_bare_face": "each element's outermost atom lies at a depth of 0.0 Å for Te and 1.3 Å for Ga", "hse06_gap_eV": 1.49, "r2scan_rvv10_gap_without_spin_orbit_coupling_eV": 1.15, "spin_orbit_coupling_included": true, "bare_ionisation_energy_eV": 5.57, "bare_electron_affinity_eV": 4.08}, "film": {"formula": "AlInAs2", "space_group": "P-4m2", "lattice_lengths_A": [4.14, 4.14, 5.898], "face": "(112)", "cells_in_the_ending": 1, "outer_planes_before_relaxing": "AlInAs₂, AlInAs₂ at 2.2 Å", "on_the_relaxed_bare_face": "each element's outermost atom lies at a depth of 0.0 Å for As, 0.7 Å for In and 0.8 Å for Al", "note": "The lattice lengths are the unstrained crystal's, and the bare levels the strained film's.", "hse06_gap_eV": 1.4, "r2scan_rvv10_gap_without_spin_orbit_coupling_eV": 1.22, "spin_orbit_coupling_included": true, "bare_ionisation_energy_eV": 5.36, "bare_electron_affinity_eV": 3.96}, "fit": "3 cells of AlInAs₂(112) on 1 of Ga₇Te₁₀(01-12), with [20-1] along [01-1-1], in 147.0 Å² and 268 atoms; the film is strained by +0.6% and +0.1% in the plane and −0.1% along its normal", "values": {"valence_offset_eV": 0.14, "conduction_offset_eV": 0.05, "work_of_separation_J_per_m2": 0.63, "shortest_distance_across_A": 2.4, "interface_dipole_eV": -0.07, "alignment": "between types I and II, as the two conduction edges are nearly level"}, "standard_errors": {"valence_offset_eV": 0.09, "conduction_offset_eV": 0.09, "interface_dipole_eV": 0.09}, "definitions": {"valence_offset_eV": "The film's valence edge less the substrate's.", "conduction_offset_eV": "The film's conduction edge less the substrate's.", "work_of_separation_J_per_m2": "The energy to part the interface into two relaxed slabs, with the film still strained.", "shortest_distance_across_A": "The shortest distance between an atom of the substrate and one of the film.", "interface_dipole_eV": "How far joining raises the film's levels against the substrate's, from where a common vacuum level puts them.", "standard_errors": "Rough allowances for tied endings, a field in a slab, charge in r²SCAN's bands or a semimetal's gap on the k-mesh. They aren't statistical, and leave out the method's own error."}, "search": ["the learned potential PET-MAD, with D3's dispersion, relaxed 32 placings, and has a work of separation of 0.61 J/m² for this one", "Ga₇Te₁₀ ends, before relaxing and in one cell of its face, in Te, Ga₂Te at 0.7 Å, GaTe at 1.1 Å, Te₂ at 1.6 Å (the cut goes through a plane of Te₂, and leaves it partly filled, with Te)", "AlInAs₂ ends, before relaxing and in one cell of its face, in AlInAs₂, AlInAs₂ at 2.2 Å", "AlInAs₂'s indices are on its ordered cell's axes, and its (112) is the (110) face of its parent zincblende"], "other_endings": [], "bonding": "shortest distance across 2.40 Å (As–Ga, the film's atom first); contacts within 1.17 times their covalent radii and 0.7 Å of both atoms' shortest: As–Ga 2.7 per nm² at 2.40–2.54 Å, As–Te 0.7 per nm² at 2.65 Å, Al–Te 2.0 per nm² at 2.77–2.89 Å, In–Te 1.4 per nm² at 3.03–3.11 Å", "structure": {"cell_A": [[10.224, 0.0, 0.0], [0.0, 14.383, 0.0], [0.0, 0.0, 64.8]], "symbols": "Te Ga Ga Te Ga Te Te Te Te Ga Te Te Te Ga Te Ga Ga Ga Ga Te Ga Te Te Te Ga Te Te Te Te Ga Te Ga Ga Te Te Ga Ga Te Ga Te Te Te Te Ga Te Te Te Ga Te Ga Ga Ga Ga Te Ga Te Te Te Ga Te Te Te Te Ga Te Ga Ga Te Te Ga Ga Te Ga Te Te Te Te Ga Te Te Te Ga Te Ga Ga Ga Ga Te Ga Te Te Te Ga Te Te Te Te Ga Te Ga Ga Te Te Ga Ga Te Ga Te Te Te Te Ga Te Te Te Ga Te Ga Ga Ga Ga Te Ga Te Te Te Ga Te Te Te Te Ga Te Ga Ga Te As In Al As As In Al As As In Al As As In Al As As In Al As As In Al As As In Al As As In Al As As In Al As As In Al As As In Al As As In Al As As In Al As As In Al As As In Al As As In Al As As In Al As As In Al As As In Al As As In Al As As In Al As As In Al As As In Al As As In Al As As In Al As As In Al As As In Al As As In Al As As In Al As As In Al As As In Al As As In Al As As In Al As", "substrate_atoms": 136, "positions_from_the_learned_potential_A": [[0.3, 5.99, 6.79], [9.06, 10.29, 7.9], [4.65, 3.67, 7.69], [7.86, 12.61, 7.62], [9.47, 0.11, 8.48], [7.32, 8.45, 8.01], [8.71, 2.45, 8.03], [4.73, 0.68, 8.39], [1.29, 10.12, 8.29], [1.19, 7.51, 8.54], [3.77, 7.21, 9.13], [2.02, 3.57, 9.26], [4.52, 11.44, 9.76], [6.68, 1.88, 9.61], [1.13, 13.74, 10.07], [6.94, 12.2, 10.16], [2.99, 1.35, 10.25], [8.12, 8.37, 10.47], [3.73, 4.99, 10.6], [10.02, 6.6, 10.74], [4.26, 9.13, 10.89], [6.25, 4.32, 10.44], [8.83, 10.8, 11.42], [7.22, 0.08, 11.54], [9.83, 0.29, 12.08], [9.84, 2.92, 12.13], [6.19, 7.91, 12.25], [2.18, 9.57, 12.53], [3.7, 1.23, 12.76], [1.04, 7.19, 12.99], [3.05, 5.44, 13.15], [7.16, 10.14, 13.37], [1.98, 3.02, 13.38], [0.32, 13.11, 14.0], [5.43, 11.93, 14.0], [8.88, 3.02, 14.61], [3.7, 10.14, 14.62], [7.81, 5.44, 14.84], [9.82, 7.19, 15.0], [7.16, 1.23, 15.24], [8.68, 9.57, 15.47], [4.67, 7.91, 15.75], [1.01, 2.89, 15.87], [1.06, 0.24, 15.95], [3.67, 0.0, 16.44], [2.02, 10.77, 16.59], [4.48, 4.23, 16.99], [6.59, 9.16, 17.08], [0.92, 6.57, 17.24], [6.93, 4.98, 17.32], [2.8, 8.41, 17.59], [7.96, 1.22, 17.67], [3.83, 12.18, 17.93], [9.83, 13.76, 18.02], [4.17, 1.97, 18.18], [6.27, 11.42, 18.27], [8.73, 3.58, 18.66], [7.08, 7.19, 18.82], [9.69, 7.43, 19.31], [9.75, 10.08, 19.39], [6.09, 0.72, 19.51], [2.08, 2.37, 19.79], [3.6, 8.42, 20.02], [0.93, 0.0, 20.26], [2.95, 12.63, 20.42], [7.05, 2.95, 20.64], [1.88, 10.21, 20.65], [0.21, 5.92, 21.26], [5.32, 4.74, 21.26], [8.77, 10.21, 21.87], [3.6, 2.95, 21.88], [7.7, 12.63, 22.11], [9.72, 0.0, 22.27], [7.05, 8.42, 22.5], [8.57, 2.37, 22.73], [4.56, 0.72, 23.01], [0.9, 10.08, 23.13], [0.96, 7.43, 23.22], [3.57, 7.19, 23.71], [1.92, 3.58, 23.86], [4.37, 11.42, 24.25], [6.48, 1.97, 24.35], [0.82, 13.76, 24.51], [6.82, 12.18, 24.59], [2.69, 1.22, 24.85], [7.85, 8.41, 24.94], [3.72, 4.98, 25.2], [9.72, 6.57, 25.28], [4.06, 9.16, 25.45], [6.17, 4.23, 25.54], [8.62, 10.77, 25.93], [6.98, 0.0, 26.08], [9.59, 0.24, 26.58], [9.64, 2.89, 26.66], [5.98, 7.91, 26.78], [1.97, 9.57, 27.06], [3.49, 1.23, 27.29], [0.83, 7.19, 27.52], [2.84, 5.44, 27.68], [6.94, 10.14, 27.91], [1.77, 3.02, 27.92], [0.11, 13.11, 28.53], [5.22, 11.93, 28.53], [8.66, 3.02, 29.14], [3.49, 10.14, 29.15], [7.59, 5.44, 29.37], [9.61, 7.19, 29.53], [6.95, 1.23, 29.77], [8.47, 9.57, 30.0], [4.48, 7.89, 30.26], [0.78, 2.92, 30.44], [0.8, 0.27, 30.44], [3.43, 0.09, 30.71], [1.81, 10.79, 31.12], [4.28, 4.33, 31.62], [6.39, 9.16, 31.6], [0.57, 6.65, 31.97], [6.8, 5.02, 31.88], [2.53, 8.38, 31.97], [7.8, 1.26, 32.17], [3.76, 12.25, 32.11], [9.59, 13.72, 32.53], [3.89, 1.95, 32.54], [6.08, 11.4, 32.84], [8.51, 3.55, 33.4], [6.96, 7.24, 33.39], [9.53, 7.56, 34.26], [9.73, 10.23, 34.64], [5.82, 0.63, 33.78], [2.03, 2.09, 34.78], [3.2, 8.18, 34.48], [0.74, 14.14, 34.73], [3.03, 12.85, 34.57], [6.51, 2.87, 35.04], [2.17, 10.46, 35.07], [5.08, 5.16, 35.45], [6.56, 1.49, 58.01], [7.5, 6.64, 57.25], [0.73, 4.22, 57.21], [3.08, 4.18, 57.84], [3.08, 7.43, 55.7], [7.27, 2.67, 55.74], [3.85, 5.09, 55.69], [6.33, 5.13, 55.51], [3.08, 3.86, 53.66], [3.86, 8.72, 53.53], [7.27, 6.3, 53.53], [6.34, 1.59, 53.49], [6.47, 5.05, 51.57], [3.84, 5.11, 51.48], [7.25, 2.7, 51.48], [2.91, 7.56, 51.4], [6.45, 1.46, 49.49], [3.83, 1.52, 49.41], [3.83, 8.7, 49.41], [2.89, 3.97, 49.32], [3.03, 7.46, 47.42], [7.23, 2.73, 47.33], [3.81, 5.12, 47.33], [6.29, 5.18, 47.25], [3.02, 3.88, 45.34], [3.81, 8.73, 45.26], [3.8, 1.53, 45.26], [6.28, 1.59, 45.17], [6.42, 5.08, 43.27], [3.79, 5.14, 43.19], [7.2, 2.74, 43.18], [9.67, 2.8, 43.1], [6.45, 1.47, 41.21], [7.29, 6.45, 41.26], [3.7, 8.79, 41.16], [2.84, 3.9, 41.09], [2.9, 7.4, 39.26], [7.29, 2.87, 39.19], [3.94, 5.23, 39.41], [6.36, 5.29, 39.15], [3.36, 4.21, 37.3], [0.7, 4.1, 36.77], [6.96, 6.46, 37.09], [6.18, 1.68, 37.12], [3.15, 11.08, 58.01], [4.09, 1.85, 57.25], [7.55, 13.81, 57.21], [9.89, 13.77, 57.84], [9.9, 2.64, 55.7], [3.86, 12.26, 55.74], [0.44, 0.3, 55.69], [2.92, 0.33, 55.51], [9.9, 13.45, 53.66], [0.45, 3.93, 53.53], [3.86, 1.5, 53.53], [2.94, 11.18, 53.49], [3.06, 0.25, 51.57], [0.44, 0.31, 51.48], [3.84, 12.29, 51.48], [9.72, 2.76, 51.4], [3.05, 11.05, 49.49], [0.42, 11.11, 49.41], [0.42, 3.91, 49.41], [9.71, 13.56, 49.32], [9.85, 2.67, 47.42], [3.82, 12.32, 47.33], [0.4, 0.32, 47.33], [2.88, 0.38, 47.25], [9.84, 13.46, 45.34], [0.4, 3.94, 45.26], [0.39, 11.12, 45.26], [2.87, 11.18, 45.17], [3.01, 0.29, 43.27], [0.39, 0.35, 43.19], [3.79, 12.32, 43.18], [6.26, 12.39, 43.1], [3.01, 11.16, 41.17], [3.82, 1.49, 41.1], [0.37, 3.94, 41.1], [9.67, 13.59, 40.95], [9.92, 2.79, 38.95], [3.74, 12.38, 38.93], [0.35, 0.4, 38.98], [2.81, 0.44, 38.86], [9.89, 13.49, 36.9], [7.3, 13.72, 37.14], [3.67, 1.81, 37.03], [2.45, 10.66, 37.46], [9.97, 6.29, 58.01], [0.68, 11.44, 57.25], [4.14, 9.01, 57.21], [6.48, 8.97, 57.84], [6.49, 12.23, 55.7], [0.45, 7.47, 55.74], [7.26, 9.89, 55.69], [9.74, 9.92, 55.51], [6.49, 8.65, 53.66], [7.27, 13.52, 53.53], [0.45, 11.09, 53.53], [9.75, 6.38, 53.49], [9.87, 9.84, 51.57], [7.25, 9.9, 51.48], [0.43, 7.49, 51.48], [6.32, 12.35, 51.4], [9.86, 6.25, 49.49], [7.24, 6.32, 49.41], [7.23, 13.5, 49.41], [6.3, 8.76, 49.32], [6.44, 12.26, 47.42], [0.41, 7.52, 47.33], [7.22, 9.91, 47.33], [9.7, 9.97, 47.25], [6.43, 8.67, 45.34], [7.21, 13.53, 45.26], [7.21, 6.32, 45.26], [9.69, 6.38, 45.17], [9.82, 9.88, 43.27], [7.2, 9.94, 43.19], [0.38, 7.53, 43.18], [2.86, 7.59, 43.1], [9.88, 6.31, 41.13], [0.39, 11.12, 41.11], [7.19, 13.5, 41.1], [6.16, 8.8, 41.07], [6.37, 12.24, 39.06], [0.27, 7.46, 38.8], [7.02, 9.8, 39.02], [9.44, 9.85, 39.09], [6.59, 8.86, 36.8], [4.1, 8.62, 37.35], [0.06, 11.0, 37.17], [9.46, 6.3, 36.48]], "relaxed_positions_A": [[0.3, 5.99, 6.79], [9.06, 10.29, 7.9], [4.65, 3.67, 7.69], [7.86, 12.61, 7.62], [9.47, 0.11, 8.48], [7.32, 8.45, 8.01], [8.71, 2.45, 8.03], [4.73, 0.68, 8.39], [1.29, 10.12, 8.29], [1.19, 7.51, 8.54], [3.77, 7.21, 9.13], [2.02, 3.57, 9.26], [4.52, 11.44, 9.76], [6.68, 1.88, 9.61], [1.13, 13.74, 10.07], [6.94, 12.2, 10.16], [2.99, 1.35, 10.25], [8.12, 8.37, 10.47], [3.73, 4.99, 10.6], [10.02, 6.6, 10.74], [4.26, 9.13, 10.89], [6.25, 4.32, 10.44], [8.83, 10.8, 11.42], [7.22, 0.08, 11.54], [9.83, 0.29, 12.08], [9.84, 2.92, 12.13], [6.19, 7.91, 12.25], [2.18, 9.57, 12.53], [3.7, 1.23, 12.76], [1.04, 7.19, 12.99], [3.05, 5.44, 13.15], [7.16, 10.14, 13.37], [1.98, 3.02, 13.38], [0.32, 13.11, 14.0], [5.43, 11.93, 14.0], [8.88, 3.02, 14.61], [3.7, 10.14, 14.62], [7.81, 5.44, 14.84], [9.82, 7.19, 15.0], [7.16, 1.23, 15.24], [8.68, 9.57, 15.47], [4.67, 7.91, 15.75], [1.01, 2.89, 15.87], [1.06, 0.24, 15.95], [3.67, 0.0, 16.44], [2.02, 10.77, 16.59], [4.48, 4.23, 16.99], [6.59, 9.16, 17.08], [0.92, 6.57, 17.24], [6.93, 4.98, 17.32], [2.8, 8.41, 17.59], [7.96, 1.22, 17.67], [3.83, 12.18, 17.93], [9.83, 13.76, 18.02], [4.17, 1.97, 18.18], [6.27, 11.42, 18.27], [8.73, 3.58, 18.66], [7.08, 7.19, 18.82], [9.69, 7.43, 19.31], [9.75, 10.08, 19.39], [6.09, 0.72, 19.51], [2.08, 2.37, 19.79], [3.6, 8.42, 20.02], [0.93, 0.0, 20.26], [2.95, 12.63, 20.42], [7.05, 2.95, 20.64], [1.88, 10.21, 20.65], [0.21, 5.92, 21.26], [5.32, 4.74, 21.26], [8.77, 10.21, 21.87], [3.6, 2.95, 21.88], [7.7, 12.63, 22.11], [9.72, 0.0, 22.27], [7.05, 8.42, 22.5], [8.57, 2.37, 22.73], [4.56, 0.72, 23.01], [0.9, 10.08, 23.13], [0.96, 7.43, 23.22], [3.57, 7.19, 23.71], [1.92, 3.58, 23.86], [4.37, 11.42, 24.25], [6.48, 1.97, 24.35], [0.82, 13.76, 24.51], [6.82, 12.18, 24.59], [2.69, 1.22, 24.85], [7.85, 8.41, 24.94], [3.72, 4.98, 25.2], [9.72, 6.57, 25.28], [4.06, 9.16, 25.45], [6.17, 4.23, 25.54], [8.62, 10.77, 25.93], [6.98, 0.0, 26.08], [9.59, 0.24, 26.58], [9.64, 2.89, 26.66], [5.98, 7.91, 26.78], [1.97, 9.57, 27.06], [3.49, 1.23, 27.29], [0.83, 7.19, 27.52], [2.84, 5.44, 27.68], [6.94, 10.14, 27.91], [1.77, 3.02, 27.92], [0.11, 13.11, 28.53], [5.22, 11.93, 28.53], [8.66, 3.02, 29.14], [3.49, 10.14, 29.15], [7.59, 5.44, 29.37], [9.61, 7.19, 29.53], [6.95, 1.23, 29.77], [8.47, 9.57, 30.0], [4.44, 7.87, 30.26], [0.78, 2.92, 30.42], [0.79, 0.26, 30.48], [3.41, 0.1, 30.69], [1.81, 10.77, 31.13], [4.27, 4.37, 31.58], [6.38, 9.14, 31.57], [0.53, 6.7, 32.0], [6.79, 5.01, 31.91], [2.55, 8.37, 32.03], [7.81, 1.24, 32.18], [3.75, 12.29, 32.12], [9.63, 13.73, 32.58], [3.83, 2.0, 32.52], [6.04, 11.33, 32.82], [8.46, 3.53, 33.43], [6.94, 7.27, 33.38], [9.5, 7.63, 34.32], [9.65, 10.29, 34.69], [5.75, 0.68, 33.68], [2.08, 2.07, 34.77], [2.95, 8.07, 34.59], [0.79, 14.12, 34.86], [3.06, 12.78, 34.59], [6.48, 2.82, 35.15], [2.09, 10.45, 35.15], [5.04, 5.12, 35.46], [6.55, 1.51, 57.98], [7.49, 6.66, 57.22], [0.72, 4.24, 57.18], [3.06, 4.19, 57.8], [3.07, 7.45, 55.67], [7.26, 2.69, 55.71], [3.84, 5.11, 55.66], [6.32, 5.14, 55.48], [3.07, 3.87, 53.63], [3.85, 8.74, 53.5], [7.26, 6.31, 53.5], [6.33, 1.61, 53.46], [6.45, 5.06, 51.54], [3.83, 5.13, 51.45], [7.23, 2.72, 51.45], [2.9, 7.57, 51.37], [6.44, 1.48, 49.46], [3.82, 1.54, 49.38], [3.81, 8.72, 49.38], [2.88, 3.99, 49.29], [3.02, 7.48, 47.39], [7.22, 2.75, 47.3], [3.8, 5.13, 47.3], [6.28, 5.19, 47.22], [3.01, 3.89, 45.31], [3.79, 8.75, 45.23], [3.79, 1.55, 45.23], [6.27, 1.61, 45.14], [6.4, 5.1, 43.24], [3.78, 5.16, 43.16], [7.18, 2.75, 43.15], [9.66, 2.81, 43.07], [6.44, 1.48, 41.19], [7.28, 6.44, 41.19], [3.7, 8.82, 41.12], [2.83, 3.92, 41.07], [2.91, 7.44, 39.21], [7.22, 2.75, 39.05], [3.93, 5.24, 39.35], [6.36, 5.23, 39.11], [3.29, 4.24, 37.25], [0.61, 4.01, 36.7], [6.93, 6.49, 37.1], [6.25, 1.39, 37.06], [3.14, 11.1, 57.98], [4.08, 1.87, 57.22], [7.54, 13.83, 57.18], [9.88, 13.78, 57.8], [9.88, 2.66, 55.67], [3.85, 12.28, 55.71], [0.43, 0.31, 55.66], [2.91, 0.35, 55.48], [9.88, 13.46, 53.63], [0.44, 3.94, 53.5], [3.85, 1.52, 53.5], [2.92, 11.19, 53.46], [3.05, 0.27, 51.54], [0.42, 0.33, 51.45], [3.83, 12.31, 51.45], [9.71, 2.78, 51.37], [3.03, 11.07, 49.46], [0.41, 11.13, 49.38], [0.41, 3.93, 49.38], [9.7, 13.58, 49.29], [9.84, 2.68, 47.39], [3.81, 12.34, 47.3], [0.39, 0.34, 47.3], [2.87, 0.4, 47.22], [9.82, 13.48, 45.31], [0.39, 3.95, 45.23], [0.38, 11.13, 45.23], [2.86, 11.2, 45.14], [3.0, 0.31, 43.24], [0.37, 0.37, 43.16], [3.78, 12.34, 43.15], [6.25, 12.4, 43.07], [3.01, 11.19, 41.13], [3.83, 1.5, 41.06], [0.35, 3.95, 41.05], [9.67, 13.61, 40.94], [9.88, 2.78, 38.96], [3.89, 12.43, 38.92], [0.35, 0.38, 38.91], [2.82, 0.45, 38.84], [9.75, 13.57, 36.89], [6.97, 12.99, 36.17], [3.81, 1.84, 37.07], [2.44, 10.71, 37.55], [9.95, 6.3, 57.98], [0.67, 11.45, 57.22], [4.13, 9.03, 57.18], [6.47, 8.99, 57.8], [6.48, 12.25, 55.67], [0.44, 7.49, 55.71], [7.25, 9.9, 55.66], [9.72, 9.94, 55.48], [6.48, 8.67, 53.63], [7.26, 13.53, 53.5], [0.44, 11.11, 53.5], [9.74, 6.4, 53.46], [9.86, 9.86, 51.54], [7.24, 9.92, 51.45], [0.42, 7.51, 51.45], [6.3, 12.37, 51.37], [9.85, 6.27, 49.46], [7.23, 6.33, 49.38], [7.22, 13.51, 49.38], [6.29, 8.78, 49.29], [6.43, 12.27, 47.39], [0.4, 7.54, 47.3], [7.21, 9.93, 47.3], [9.69, 9.99, 47.22], [6.42, 8.69, 45.31], [7.2, 13.54, 45.23], [7.2, 6.34, 45.23], [9.67, 6.4, 45.14], [9.81, 9.89, 43.24], [7.19, 9.96, 43.16], [0.37, 7.55, 43.15], [2.84, 7.61, 43.07], [9.88, 6.33, 41.09], [0.39, 11.16, 41.08], [7.18, 13.49, 41.02], [6.16, 8.79, 41.05], [6.5, 12.36, 38.94], [0.27, 7.51, 38.76], [6.99, 9.94, 39.05], [9.43, 9.89, 39.09], [6.61, 8.92, 36.82], [4.12, 8.71, 37.31], [0.06, 11.18, 37.24], [9.41, 6.31, 36.49]], "largest_force_eV_per_A": 0.029}, "notes_on_the_results": {"warnings": ["The slab of Ga₇Te₁₀ carries a field, by which its levels are put 0.60 eV lower at the interface than in its middle. The values are less sure for that.", "Alone, the slab of Ga₇Te₁₀ has states deep in its gap, as a face that isn't fully reconstructed does. Its bare levels, the dipole and the work may therefore be far from a real surface's, and so may the line-up where the crystals hardly bond.", "The joined cell has next to no gap in r²SCAN, so the offsets depend on how the states there are filled."]}, "run_times": ["structure search with the learned potential PET-MAD and D3 (268 atoms): 533 s on 16 vCPUs (AMD EPYC).", "r²SCAN+rVV10 potentials and edges of a bulk crystal in our DFT code, 2 runs (4 to 34 atoms): 4 to 32 s each on 16 vCPUs (AMD EPYC, Intel Xeon).", "HSE06 band edges of a bulk crystal in our DFT code (34 atoms): 57 s on 60 vCPUs (AMD EPYC).", "HSE06 band edges of a bulk crystal in our DFT code (4 atoms): 7 s on 16 vCPUs (AMD EPYC).", "r²SCAN+rVV10 relaxation of a slab in our DFT code (268 atoms): 1,519 s on 60 vCPUs (Intel Xeon).", "r²SCAN+rVV10 single point of a slab in our DFT code (268 atoms): 360 s on 60 vCPUs (AMD EPYC).", "r²SCAN+rVV10 relaxation of a slab in our DFT code, 2 runs (132 to 136 atoms): 181 to 791 s each on 16 vCPUs (AMD EPYC, Intel Xeon).", "r²SCAN+rVV10 single point of a slab in our DFT code, 2 runs (132 to 136 atoms): 168 to 183 s each on 16 vCPUs (AMD EPYC, Intel Xeon).", "r²SCAN+rVV10 relaxation of a slab in our DFT code, with no result as it stopped with an error, 2 runs: 1,559 to 1,649 s each on 16 vCPUs (Intel Xeon).", "r²SCAN+rVV10 single point of a slab in our DFT code, with no result as it stopped with an error, 2 runs: 788 to 820 s each on 16 vCPUs (Intel Xeon)."]}